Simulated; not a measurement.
{"formula": "Ba5Pd2Ga", "space_group": "I4/mcm", "property": "plasma frequency and Fermi velocity", "method": {"name": "r²SCAN", "program": "The DFT code and BoltzTraP2 26.3.1", "known_error": "In our tests on 28 metals, its plasma frequencies missed the measured ones by 13% in the median and were mostly too high, most of all in the magnets Fe and FeSn, at 1.7 and 2.6 times the measured."}, "notes": ["BoltzTraP2 interpolated the bands from 288 irreducible k-points. The sums over the Fermi surface are at 300 K, without spin–orbit coupling. The plasma frequency is Drude's, unscreened. All electrons are taken to have one mean free path λ, which isn't calculated. Correlations that make electrons heavier are left out.", "These are the figures of the magnetic order that is given, and can change much with that order."], "caution": "The crystal's structure or ground state is in some doubt; see the notes after the results.", "values": {"plasma_frequency_eV": 1.73, "rms_fermi_velocity_1e5_m_per_s": 2.62, "resistivity_times_mean_free_path_1e-16_ohm_m2": 48.1, "lowest_plasma_frequency_eV": 1.48, "highest_plasma_frequency_eV": 1.84, "resistivity_times_mean_free_path_along_best_axis_1e-16_ohm_m2": 42.5, "resistivity_times_mean_free_path_along_worst_axis_1e-16_ohm_m2": 64.9, "spin_polarisation_of_current_percent": -2}, "structure": {"cell": {"a": 8.598, "c": 15.98}, "sites": [["Ba", "4c", 0, 0, 0], ["Ba", "16l", 0.174, 0.674, 0.1385], ["Pd", "8h", 0.384, 0.884, 0], ["Ga", "4a", 0, 0, 0.25]], "relaxed_in": "r²SCAN", "starting_structure": "a guess, made by putting other elements into another crystal's structure, and relaxing or resizing it with learned potentials"}, "ground_state": {"method": "r²SCAN", "program": "dft", "energy_above_hull_meV_per_atom": 21, "magnetic_order": "ferromagnetic", "kind_of_order_is_decided_in_this_method": false}, "notes_on_the_results": {"notes": ["The plasma frequency is 1.84 eV in the ab plane and 1.48 along c, with a root mean square of 1.73.", "The resistivity times λ is 42.5 × 10⁻¹⁶ Ω m² in the ab plane and 64.9 along c, with a harmonic mean of 48.1.", "The mean plasma frequency is 1.21 eV for the majority spin and 1.23 eV for the minority spin, which add in squares. In these sums the two spins have 0.34 and 0.28 states per eV and atom, with root-mean-square velocities of 2.48 and 2.79 × 10⁵ m/s. With one relaxation time, the current's spin polarisation is 2%, in favour of the minority spin.", "The remaining notes are on the crystal's structure and ground state.", "The magnetic order is undecided, since a rougher run with opposed spins, which are slight within the atomic spheres, ended near or below parallel spins and wasn't followed up. DFT often gives a metal weak moments that the real one lacks, so this one's may not be real."]}, "run_times": {"this_property": ["r²SCAN single point with band energies, 7 runs (16 atoms, 144 k-points, spin-polarised): from 31 s (bands at 50 k-points) to 4.0 min (bands at 320 k-points) on 16 vCPUs, summing to 13 min.", "BoltzTraP2, band interpolation and Boltzmann transport, 4 runs (16 atoms): from 3 s (19 bands, 100 irreducible k-points) to 4 s (19 bands, 288 irreducible k-points) on 4 vCPUs (AMD EPYC), summing to 15 s.", "Together these used 3.5 vCPU-hours."]}}